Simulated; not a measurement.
{"formula": "Hf2V2Rh", "space_group": "I4/mmm", "property": "Bader charges", "method": {"name": "r²SCAN, with Bader's analysis of the density", "program": "our DFT code", "known_error": "In our tests on over 100 crystals, our DFT code's and VASP's mean charges of an element differed by 0.01 e in the median, and by about 0.3 e at most, in perchlorates, where our DFT code's match a calculation with all the electrons."}, "notes": ["A Bader charge is not an oxidation state: in a salt it's usually smaller, and in an alloy it also counts how the atoms share the space.", "Our own script averages the atoms' charges, and gives any maximum of the density on a bond between two like atoms of a non-metal or metalloid to those atoms.", "Electrons between the atoms, as in an electride, count as an atom's unless the density has a maximum there.", "The values leave out spin–orbit coupling.", "The remaining notes are on the crystal's structure and ground state.", "r²SCAN can give a metal moments that are too large, or that the real one lacks, and can choose the wrong order."], "caution": "The crystal's structure or ground state is in some doubt; see the notes after the results.", "structure": {"cell": {"a": 3.236, "c": 16.034}, "sites": [["Hf", "4e", 0, 0, 0.3981], ["V", "4e", 0, 0, 0.2088], ["Rh", "2a", 0, 0, 0]], "relaxed_in": "r²SCAN", "starting_structure": "a guess, made by putting other elements into a known structure and scaling its cell"}, "values": {"mean_charges_e": {"Hf": 1.04, "V": -0.17, "Rh": -1.75}, "mean_basin_volumes_Å3": {"Hf": 15.5, "V": 15.5, "Rh": 21.9}}, "ground_state": {"method": "r²SCAN", "program": "our DFT code", "energy_above_hull_meV_per_atom": 37, "magnetic_order": "antiferromagnetic"}, "notes_on_the_results": {"notes": ["The remaining notes are on the crystal's structure and ground state.", "In its magnetic order, a distortion strains the crystal by up to 0.4% and shifts atoms by up to 0.01 Å, which is averaged out in the structure that is given."]}, "run_times": {"this_property": ["Our DFT code, r²SCAN single point with Bader charges (20 atoms, 288 k-points, spin-polarised): 95 s on 16 vCPUs (AMD EPYC)."]}}